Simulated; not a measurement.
{"series": "Adsorption of compounds of Ta on Si(100)-(2×1), with one H on each dimer atom", "what_changes": "the ligands", "about": "These values are gathered from the members' own records, and the series may have further members that aren't given here. A pair of members is compared in the methods that have both. The methods disagree on it if two put it in opposite orders, each by more than any stated margin, and it's otherwise too close to tell if one is within that margin. Signs are counted likewise. A percentage is null where the mean size is within the margin. Agreement between methods doesn't show that they're right.", "quantities": [{"quantity": "adsorption energy, in eV", "methods_and_checks": ["Plane-wave PAW DFT, with one adsorbate in a periodic slab's cell. A learned potential proposed the poses, r²SCAN+rVV10 relaxed the best, and the other functionals took its lowest structure, which they relaxed again on metals and left as it was elsewhere, so another form may be lower in them. Each value is for the lowest structure found in which the adsorbate stays whole, counted from the clean slab and the free adsorbate, and is negative for binding. A member that reacted in every start, or in effect in its lowest structure, is missing. Reactions weren't searched for and no barrier was calculated, so a member with no remark on a lower product may be only metastable too. Members can also differ in their cell, as each one's coverage shows, and unlike surfaces in their slab's thickness and in how fully they're ended."], "members": [{"member": "TaF5", "note": "0.8 per nm²; Ta bonded to the surface's H at 2.10 Å; counted from the monomer, though its vapour can be largely dimers; its class is unchecked against measurements", "r²SCAN+rVV10": -0.59, "rev-vdW-DF2": -0.47, "RPBE-D3": -0.4, "HSE06-D3": -0.64, "ωB97M-V": -0.62}, {"member": "TaCl5", "note": "0.8 per nm²; Ta bonded to the surface's H at 2.02 Å; its class is unchecked against measurements", "r²SCAN+rVV10": -0.75, "rev-vdW-DF2": -0.71, "RPBE-D3": -0.71, "HSE06-D3": -1.0, "ωB97M-V": -0.86}, {"member": "Ta(NMe2)5", "note": "0.8 per nm²; no bond to the surface; its class is unchecked against measurements", "r²SCAN+rVV10": -0.78, "rev-vdW-DF2": -0.75, "RPBE-D3": -0.73, "HSE06-D3": -0.95, "ωB97M-V": -0.97}, {"member": "Ta(NtBu)(NEt2)3", "note": "0.4 per nm²; no bond to the surface; its class is unchecked against measurements", "r²SCAN+rVV10": -0.74, "rev-vdW-DF2": -0.72, "RPBE-D3": -0.69, "HSE06-D3": -0.93, "ωB97M-V": -0.95}], "agreement": {"margin": 0.05, "all methods": {"on_each_member's_sign": {"agree": 4, "disagree": 0}, "on_each_pair's_order": {"agree": 3, "disagree": 1, "too_close_to_tell": 2}}, "rev-vdW-DF2 against r²SCAN+rVV10": {"on_each_member's_sign": {"agree": 4, "disagree": 0}, "on_each_pair's_order": {"agree": 3, "disagree": 0, "too_close_to_tell": 3}, "mean_difference": 0.0525, "mean_absolute_difference_as_percent_of_the_mean_size": 7.3, "mean_absolute_difference_in_changes_between_members_as_percent_of_their_mean_size": 53.4}, "RPBE-D3 against r²SCAN+rVV10": {"on_each_member's_sign": {"agree": 4, "disagree": 0}, "on_each_pair's_order": {"agree": 3, "disagree": 0, "too_close_to_tell": 3}, "mean_difference": 0.0825, "mean_absolute_difference_as_percent_of_the_mean_size": 11.5, "mean_absolute_difference_in_changes_between_members_as_percent_of_their_mean_size": 77.6}, "HSE06-D3 against r²SCAN+rVV10": {"on_each_member's_sign": {"agree": 4, "disagree": 0}, "on_each_pair's_order": {"agree": 3, "disagree": 0, "too_close_to_tell": 3}, "mean_difference": -0.165, "mean_absolute_difference_as_percent_of_the_mean_size": 23.1, "mean_absolute_difference_in_changes_between_members_as_percent_of_their_mean_size": 106.9}, "ωB97M-V against r²SCAN+rVV10": {"on_each_member's_sign": {"agree": 4, "disagree": 0}, "on_each_pair's_order": {"agree": 3, "disagree": 0, "too_close_to_tell": 3}, "mean_difference": -0.135, "mean_absolute_difference_as_percent_of_the_mean_size": 18.9, "mean_absolute_difference_in_changes_between_members_as_percent_of_their_mean_size": 106.9}}}]}